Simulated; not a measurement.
{"series": "Thermal ALD from CoCp(CO)2 and SiH4 and then H2", "what_changes": "the film or its face", "about": "These values are gathered from the members' own records, and the series may have further members that aren't given here. A pair of members is compared in the methods that have both. The methods disagree on it if two put it in opposite orders, each by more than any stated margin, and it's otherwise too close to tell if one is within that margin. Signs are counted likewise. A percentage is null where the mean size is within the margin. Agreement between methods doesn't show that they're right.", "quantities": [{"quantity": "the lowest temperature at which the film grows, limited or not, in K", "methods_and_checks": ["Our own mean-field simulations of thermal ALD on one face of the film, every 25 °C from 50 to 650 °C, with rate constants from plane-wave DFT: rev-vdW-DF2's structures and vibrations, and each functional's single points. Doses are 10 Pa of the precursor for 2 s and 100 Pa of each co-reactant for 10 s. optB88-vdW is close kin to rev-vdW-DF2, and RPBE has no dispersion, which can give a molecule a false barrier to landing. The model has only the film's own surface and buries free carbon only where a quantity says so, so it can miss the decomposition that ends a real window. It assumes that by-products never return, so that an uphill cycle can run, that a dose of Si or B limits itself, and that just one layer of a compound film can react in a cycle, and mixes freely. It also assumes that H and a co-reactant's own species don't crowd the precursor's, though in DFT's layers they do. Many windows rest on that, so a note gives rev-vdW-DF2's value with shared crowding where it differs. Each cycle has its own list of steps, whose choice can change a carbon-bearing precursor's growth hundreds of times, and decide whether there is any. A full layer can jam, since a step's products need their whole size in it, which can give a false lack of growth. Growth can be very sensitive to those sizes: making one residue 7% smaller cut one cycle's a hundredfold, and giving fragments that differ only in H their own sizes, in place of one, moved some onsets by over 200 K, in several functionals alike. Growth counts as the film's where it's near its composition, the precursor doesn't go on depositing with its residues, and no one foreign solid stays favoured, with over one atom a nm² of its foreign elements on the face, through all the doses (in unlimited growth, the precursor's) of the last cycle, or of most of the last ones where they swing. One usually is after some dose, so a real film may be impure. Growth doesn't count as self-limited where a longer dose of the precursor, or of a co-reactant with Al or Zn, was found to raise the deposit steeply, to several layers. All four functionals put every checked deposition from a halide, a carbonyl or RuO4 too far uphill, by about half of its enthalpy's mean size, so a lack of growth, or etching, may be false even where they agree. This model missed our pass mark against published processes (70% of each outcome right, and temperatures within 50 K, better than guessing their median and 75% in order). So did an earlier version, whose cases guided its changes. It ran at its own doses, on flat faces, and is fitted to no case, but wasn't built blind to any. Growth counted, self-limited or not, at any temperature that the paper tried, unless one foreign solid stayed favoured. The figures are rev-vdW-DF2's. Its new cases are too few for a pass. Of 6 processes that grew the metal, it grew it in 3, but all of those are just old cases with one more dose. In 6 that grew an oxide or a nitride, it grew no metal, but nothing else either. For 7 precursors, its temperatures of decomposition were a mean 219 K from the published ones (42% of the absolute temperature; +162 K with its sign), or 120 K (23%; +40 K) if their carbon can become graphite, against 85 K for guessing their median. Many of the published ones are only upper bounds, and one is disputed. On the old cases, which are no test of the changes, it grew the metal in 19 of the 24 that did (RPBE in 4, and rev-vdW-DF2 in 2 if every adsorbate crowds every other), and wrongly in 3 of the 11 that didn't. It was off by 78 K (16%; +58 K) in 18 lowest reported temperatures of growth, against 47 K for guessing, and by 267 K (50%; +255 K) in 8 of decomposition, or 126 K (24%; +37 K) with graphite, against 86 K. Temperatures outside 50 to 650 °C count as those ends, and without graphite 9 of the 15 precursors didn't decompose below 650 °C. Most of the processes that grew the metal burn the ligands of Ru, Rh or Ir, and none confirms the model's growth from a chloride, or of a silicide or an aluminide. The model also missed our pass mark on published processes for Co, Cu, Ni, Pt, W and four nitrides, with no silicide or aluminide among them. They were listed beforehand, but the model was then changed after runs on closely related cycles, and a few weren't calculated. In rev-vdW-DF2 it grew the metal in 13 of 15 that did (7 if every adsorbate crowds every other, and 4 in RPBE), though two of those were only a Cu precursor's own decomposition. The count stayed at 13 until more of nitrogen's steps were added, which made it 14, but that came after these results had been seen, so the gain is no test. It grew the metal in just 2 of 12 more that had been set aside as poorer tests. It grew a conducting nitride in 2 of 10 that did, and only from 450 °C. Of 28 that gave an oxide, another nitride or nothing, it wrongly grew the conductor in 11 (4 with that crowding), and nothing in 14. With O₂ or O₃ as the only co-reactant, all 12 processes of Co, Cu, Ni and W really gave oxides, but it gave the metal in 7. It was off by a mean 122 K (23% of the absolute temperature; +89 K with its sign) in 11 lowest reported temperatures of growth, most of all on the nitrides, against 79 K for guessing their median. In 11 temperatures of decomposition, many only bounds and none on Cu or Ni, it was off by 264 K (51%; +264 K), or 135 K (26%; +84 K) with graphite, against 66 K. Those figures count as 650 °C the 2 that didn't grow below that, and the 7 that didn't decompose (1 with graphite)."], "members": [{"member": "CoSi(100)", "note": "None up to 923 K in rev-vdW-DF2, r²SCAN+rVV10, optB88-vdW and RPBE. With shared crowding, 723 K. Any metal from the precursor by itself grows at this compound face's rates, though it would soon cover the face, so such growth may be false. The precursor's carbon has no sink in the model's main runs, so any that stays shuts the face, and limits the growth by assumption. A lack of deposition by the precursor alone, or a window's upper end, is therefore no sign that it's stable. In the other limit, if its carbon can also become graphite with no barrier, which may be too easy, the precursor alone first goes on depositing at 425 °C in rev-vdW-DF2. Only bare C atoms and chains become graphite, so any other fragments can jam the face, and delay that by over 100 K."}, {"member": "CoSi₂(110)", "note": "With shared crowding, 823 K. The cycles already deposit from 623 K in rev-vdW-DF2 (solid SiC), 673 K in r²SCAN+rVV10 (solid SiC), 623 K in optB88-vdW (solid C) and 623 K in RPBE (solid SiC), and only the favouring of that solid keeps this from counting. How much of it would form wasn't calculated. As the precursor lands, a ligand already lets go of much of its hold on the metal, so its binding includes that, and its first barriers aren't those of the whole molecule. Whether a search finds such a form is partly chance, and can make similar precursors' binding differ by over 2 eV. The precursor's carbon has no sink in the model's main runs, so any that stays shuts the face, and limits the growth by assumption. A lack of deposition by the precursor alone, or a window's upper end, is therefore no sign that it's stable. In the other limit, if its carbon can also become graphite with no barrier, which may be too easy, the precursor alone first goes on depositing at 450 °C in rev-vdW-DF2. Only bare C atoms and chains become graphite, so any other fragments can jam the face, and delay that by over 100 K. At 325 °C in rev-vdW-DF2; 300 to 350 °C in optB88-vdW the cycles don't settle, but swing, and their mean is given. Such swings need the model's uniform layer, and may not be real.", "rev-vdW-DF2": 798.0, "r²SCAN+rVV10": 798.0, "optB88-vdW": 798.0, "RPBE": 673.0}, {"member": "CoSi₂(111)", "note": "None up to 923 K in RPBE. With shared crowding, none. The cycles already deposit from 473 K in rev-vdW-DF2 (solid C), 473 K in r²SCAN+rVV10 (solid SiC) and 423 K in optB88-vdW (solid C), and only the favouring of that solid keeps this from counting. How much of it would form wasn't calculated. At 350 °C rev-vdW-DF2 favours solid C after CoCp(CO)2, by 0.94 eV an atom; and SiC after SiH4, by 0.89 eV an atom. The model keeps such atoms on top, for another dose to remove, so a real film may be less pure, or that solid. Any metal from the precursor by itself grows at this compound face's rates, though it would soon cover the face, so such growth may be false. The precursor's carbon has no sink in the model's main runs, so any that stays shuts the face, and limits the growth by assumption. A lack of deposition by the precursor alone, or a window's upper end, is therefore no sign that it's stable. In the other limit, if its carbon can also become graphite with no barrier, which may be too easy, the precursor alone first goes on depositing at 375 °C in rev-vdW-DF2. Only bare C atoms and chains become graphite, so any other fragments can jam the face, and delay that by over 100 K.", "rev-vdW-DF2": 573.0, "r²SCAN+rVV10": 573.0, "optB88-vdW": 598.0}], "agreement": {"margin": 25.0, "all methods but RPBE": {"on_each_member's_sign": {"agree": 2, "disagree": 0}, "on_each_pair's_order": {"agree": 1, "disagree": 0}}, "all methods": {"on_each_member's_sign": {"agree": 2, "disagree": 0}, "on_each_pair's_order": {"agree": 1, "disagree": 0}}, "r²SCAN+rVV10 against rev-vdW-DF2": {"on_each_member's_sign": {"agree": 2, "disagree": 0}, "on_each_pair's_order": {"agree": 1, "disagree": 0}, "mean_difference": 0.0, "mean_absolute_difference_as_percent_of_the_mean_size": 0.0, "mean_absolute_difference_in_changes_between_members_as_percent_of_their_mean_size": 0.0}, "optB88-vdW against rev-vdW-DF2": {"on_each_member's_sign": {"agree": 2, "disagree": 0}, "on_each_pair's_order": {"agree": 1, "disagree": 0}, "mean_difference": 12.5, "mean_absolute_difference_as_percent_of_the_mean_size": 1.8, "mean_absolute_difference_in_changes_between_members_as_percent_of_their_mean_size": 11.1}}}, {"quantity": "the lowest temperature at which the precursor by itself goes on depositing its metal, or a carbide, nitride, oxide or phosphide of it, in K", "methods_and_checks": ["Our own mean-field simulations of thermal ALD on one face of the film, every 25 °C from 50 to 650 °C, with rate constants from plane-wave DFT: rev-vdW-DF2's structures and vibrations, and each functional's single points. Doses are 10 Pa of the precursor for 2 s and 100 Pa of each co-reactant for 10 s. optB88-vdW is close kin to rev-vdW-DF2, and RPBE has no dispersion, which can give a molecule a false barrier to landing. The model has only the film's own surface and buries free carbon only where a quantity says so, so it can miss the decomposition that ends a real window. It assumes that by-products never return, so that an uphill cycle can run, that a dose of Si or B limits itself, and that just one layer of a compound film can react in a cycle, and mixes freely. It also assumes that H and a co-reactant's own species don't crowd the precursor's, though in DFT's layers they do. Many windows rest on that, so a note gives rev-vdW-DF2's value with shared crowding where it differs. Each cycle has its own list of steps, whose choice can change a carbon-bearing precursor's growth hundreds of times, and decide whether there is any. A full layer can jam, since a step's products need their whole size in it, which can give a false lack of growth. Growth can be very sensitive to those sizes: making one residue 7% smaller cut one cycle's a hundredfold, and giving fragments that differ only in H their own sizes, in place of one, moved some onsets by over 200 K, in several functionals alike. Growth counts as the film's where it's near its composition, the precursor doesn't go on depositing with its residues, and no one foreign solid stays favoured, with over one atom a nm² of its foreign elements on the face, through all the doses (in unlimited growth, the precursor's) of the last cycle, or of most of the last ones where they swing. One usually is after some dose, so a real film may be impure. Growth doesn't count as self-limited where a longer dose of the precursor, or of a co-reactant with Al or Zn, was found to raise the deposit steeply, to several layers. All four functionals put every checked deposition from a halide, a carbonyl or RuO4 too far uphill, by about half of its enthalpy's mean size, so a lack of growth, or etching, may be false even where they agree. This model missed our pass mark against published processes (70% of each outcome right, and temperatures within 50 K, better than guessing their median and 75% in order). So did an earlier version, whose cases guided its changes. It ran at its own doses, on flat faces, and is fitted to no case, but wasn't built blind to any. Growth counted, self-limited or not, at any temperature that the paper tried, unless one foreign solid stayed favoured. The figures are rev-vdW-DF2's. Its new cases are too few for a pass. Of 6 processes that grew the metal, it grew it in 3, but all of those are just old cases with one more dose. In 6 that grew an oxide or a nitride, it grew no metal, but nothing else either. For 7 precursors, its temperatures of decomposition were a mean 219 K from the published ones (42% of the absolute temperature; +162 K with its sign), or 120 K (23%; +40 K) if their carbon can become graphite, against 85 K for guessing their median. Many of the published ones are only upper bounds, and one is disputed. On the old cases, which are no test of the changes, it grew the metal in 19 of the 24 that did (RPBE in 4, and rev-vdW-DF2 in 2 if every adsorbate crowds every other), and wrongly in 3 of the 11 that didn't. It was off by 78 K (16%; +58 K) in 18 lowest reported temperatures of growth, against 47 K for guessing, and by 267 K (50%; +255 K) in 8 of decomposition, or 126 K (24%; +37 K) with graphite, against 86 K. Temperatures outside 50 to 650 °C count as those ends, and without graphite 9 of the 15 precursors didn't decompose below 650 °C. Most of the processes that grew the metal burn the ligands of Ru, Rh or Ir, and none confirms the model's growth from a chloride, or of a silicide or an aluminide. The model also missed our pass mark on published processes for Co, Cu, Ni, Pt, W and four nitrides, with no silicide or aluminide among them. They were listed beforehand, but the model was then changed after runs on closely related cycles, and a few weren't calculated. In rev-vdW-DF2 it grew the metal in 13 of 15 that did (7 if every adsorbate crowds every other, and 4 in RPBE), though two of those were only a Cu precursor's own decomposition. The count stayed at 13 until more of nitrogen's steps were added, which made it 14, but that came after these results had been seen, so the gain is no test. It grew the metal in just 2 of 12 more that had been set aside as poorer tests. It grew a conducting nitride in 2 of 10 that did, and only from 450 °C. Of 28 that gave an oxide, another nitride or nothing, it wrongly grew the conductor in 11 (4 with that crowding), and nothing in 14. With O₂ or O₃ as the only co-reactant, all 12 processes of Co, Cu, Ni and W really gave oxides, but it gave the metal in 7. It was off by a mean 122 K (23% of the absolute temperature; +89 K with its sign) in 11 lowest reported temperatures of growth, most of all on the nitrides, against 79 K for guessing their median. In 11 temperatures of decomposition, many only bounds and none on Cu or Ni, it was off by 264 K (51%; +264 K), or 135 K (26%; +84 K) with graphite, against 66 K. Those figures count as 650 °C the 2 that didn't grow below that, and the 7 that didn't decompose (1 with graphite)."], "members": [{"member": "CoSi(100)", "note": "No temperature can be given in r²SCAN+rVV10 and RPBE. With shared crowding, 748 K. Any metal from the precursor by itself grows at this compound face's rates, though it would soon cover the face, so such growth may be false. The precursor's carbon has no sink in the model's main runs, so any that stays shuts the face, and limits the growth by assumption. A lack of deposition by the precursor alone, or a window's upper end, is therefore no sign that it's stable. In the other limit, if its carbon can also become graphite with no barrier, which may be too easy, the precursor alone first goes on depositing at 425 °C in rev-vdW-DF2. Only bare C atoms and chains become graphite, so any other fragments can jam the face, and delay that by over 100 K.", "rev-vdW-DF2": 848.0, "optB88-vdW": 748.0}, {"member": "CoSi₂(110)", "note": "No temperature can be given in rev-vdW-DF2, r²SCAN+rVV10, optB88-vdW and RPBE. As the precursor lands, a ligand already lets go of much of its hold on the metal, so its binding includes that, and its first barriers aren't those of the whole molecule. Whether a search finds such a form is partly chance, and can make similar precursors' binding differ by over 2 eV. The precursor's carbon has no sink in the model's main runs, so any that stays shuts the face, and limits the growth by assumption. A lack of deposition by the precursor alone, or a window's upper end, is therefore no sign that it's stable. In the other limit, if its carbon can also become graphite with no barrier, which may be too easy, the precursor alone first goes on depositing at 450 °C in rev-vdW-DF2. Only bare C atoms and chains become graphite, so any other fragments can jam the face, and delay that by over 100 K."}, {"member": "CoSi₂(111)", "note": "No temperature can be given in RPBE. With shared crowding, 723 K. Any metal from the precursor by itself grows at this compound face's rates, though it would soon cover the face, so such growth may be false. The precursor's carbon has no sink in the model's main runs, so any that stays shuts the face, and limits the growth by assumption. A lack of deposition by the precursor alone, or a window's upper end, is therefore no sign that it's stable. In the other limit, if its carbon can also become graphite with no barrier, which may be too easy, the precursor alone first goes on depositing at 375 °C in rev-vdW-DF2. Only bare C atoms and chains become graphite, so any other fragments can jam the face, and delay that by over 100 K.", "rev-vdW-DF2": 823.0, "r²SCAN+rVV10": 798.0, "optB88-vdW": 848.0}], "agreement": {"margin": 25.0, "all methods": {"on_each_member's_sign": {"agree": 2, "disagree": 0}, "on_each_pair's_order": {"agree": 0, "disagree": 0, "too_close_to_tell": 1}}, "optB88-vdW against rev-vdW-DF2": {"on_each_member's_sign": {"agree": 2, "disagree": 0}, "on_each_pair's_order": {"agree": 0, "disagree": 0, "too_close_to_tell": 1}, "mean_difference": -37.5, "mean_absolute_difference_as_percent_of_the_mean_size": 7.5, "mean_absolute_difference_in_changes_between_members_as_percent_of_their_mean_size": null}}}, {"quantity": "the lowest temperature at which one dose of the precursor by itself leaves a C atom a nm² in broken ligands, in K", "methods_and_checks": ["Our own mean-field simulations of thermal ALD on one face of the film, every 25 °C from 50 to 650 °C, with rate constants from plane-wave DFT: rev-vdW-DF2's structures and vibrations, and each functional's single points. Doses are 10 Pa of the precursor for 2 s and 100 Pa of each co-reactant for 10 s. optB88-vdW is close kin to rev-vdW-DF2, and RPBE has no dispersion, which can give a molecule a false barrier to landing. The model has only the film's own surface and buries free carbon only where a quantity says so, so it can miss the decomposition that ends a real window. It assumes that by-products never return, so that an uphill cycle can run, that a dose of Si or B limits itself, and that just one layer of a compound film can react in a cycle, and mixes freely. It also assumes that H and a co-reactant's own species don't crowd the precursor's, though in DFT's layers they do. Many windows rest on that, so a note gives rev-vdW-DF2's value with shared crowding where it differs. Each cycle has its own list of steps, whose choice can change a carbon-bearing precursor's growth hundreds of times, and decide whether there is any. A full layer can jam, since a step's products need their whole size in it, which can give a false lack of growth. Growth can be very sensitive to those sizes: making one residue 7% smaller cut one cycle's a hundredfold, and giving fragments that differ only in H their own sizes, in place of one, moved some onsets by over 200 K, in several functionals alike. Growth counts as the film's where it's near its composition, the precursor doesn't go on depositing with its residues, and no one foreign solid stays favoured, with over one atom a nm² of its foreign elements on the face, through all the doses (in unlimited growth, the precursor's) of the last cycle, or of most of the last ones where they swing. One usually is after some dose, so a real film may be impure. Growth doesn't count as self-limited where a longer dose of the precursor, or of a co-reactant with Al or Zn, was found to raise the deposit steeply, to several layers. All four functionals put every checked deposition from a halide, a carbonyl or RuO4 too far uphill, by about half of its enthalpy's mean size, so a lack of growth, or etching, may be false even where they agree. This model missed our pass mark against published processes (70% of each outcome right, and temperatures within 50 K, better than guessing their median and 75% in order). So did an earlier version, whose cases guided its changes. It ran at its own doses, on flat faces, and is fitted to no case, but wasn't built blind to any. Growth counted, self-limited or not, at any temperature that the paper tried, unless one foreign solid stayed favoured. The figures are rev-vdW-DF2's. Its new cases are too few for a pass. Of 6 processes that grew the metal, it grew it in 3, but all of those are just old cases with one more dose. In 6 that grew an oxide or a nitride, it grew no metal, but nothing else either. For 7 precursors, its temperatures of decomposition were a mean 219 K from the published ones (42% of the absolute temperature; +162 K with its sign), or 120 K (23%; +40 K) if their carbon can become graphite, against 85 K for guessing their median. Many of the published ones are only upper bounds, and one is disputed. On the old cases, which are no test of the changes, it grew the metal in 19 of the 24 that did (RPBE in 4, and rev-vdW-DF2 in 2 if every adsorbate crowds every other), and wrongly in 3 of the 11 that didn't. It was off by 78 K (16%; +58 K) in 18 lowest reported temperatures of growth, against 47 K for guessing, and by 267 K (50%; +255 K) in 8 of decomposition, or 126 K (24%; +37 K) with graphite, against 86 K. Temperatures outside 50 to 650 °C count as those ends, and without graphite 9 of the 15 precursors didn't decompose below 650 °C. Most of the processes that grew the metal burn the ligands of Ru, Rh or Ir, and none confirms the model's growth from a chloride, or of a silicide or an aluminide. The model also missed our pass mark on published processes for Co, Cu, Ni, Pt, W and four nitrides, with no silicide or aluminide among them. They were listed beforehand, but the model was then changed after runs on closely related cycles, and a few weren't calculated. In rev-vdW-DF2 it grew the metal in 13 of 15 that did (7 if every adsorbate crowds every other, and 4 in RPBE), though two of those were only a Cu precursor's own decomposition. The count stayed at 13 until more of nitrogen's steps were added, which made it 14, but that came after these results had been seen, so the gain is no test. It grew the metal in just 2 of 12 more that had been set aside as poorer tests. It grew a conducting nitride in 2 of 10 that did, and only from 450 °C. Of 28 that gave an oxide, another nitride or nothing, it wrongly grew the conductor in 11 (4 with that crowding), and nothing in 14. With O₂ or O₃ as the only co-reactant, all 12 processes of Co, Cu, Ni and W really gave oxides, but it gave the metal in 7. It was off by a mean 122 K (23% of the absolute temperature; +89 K with its sign) in 11 lowest reported temperatures of growth, most of all on the nitrides, against 79 K for guessing their median. In 11 temperatures of decomposition, many only bounds and none on Cu or Ni, it was off by 264 K (51%; +264 K), or 135 K (26%; +84 K) with graphite, against 66 K. Those figures count as 650 °C the 2 that didn't grow below that, and the 7 that didn't decompose (1 with graphite)."], "members": [{"member": "CoSi(100)", "note": "Perhaps lower in rev-vdW-DF2, r²SCAN+rVV10, optB88-vdW and RPBE. Any metal from the precursor by itself grows at this compound face's rates, though it would soon cover the face, so such growth may be false. The precursor's carbon has no sink in the model's main runs, so any that stays shuts the face, and limits the growth by assumption. A lack of deposition by the precursor alone, or a window's upper end, is therefore no sign that it's stable. In the other limit, if its carbon can also become graphite with no barrier, which may be too easy, the precursor alone first goes on depositing at 425 °C in rev-vdW-DF2. Only bare C atoms and chains become graphite, so any other fragments can jam the face, and delay that by over 100 K.", "rev-vdW-DF2": 323.0, "r²SCAN+rVV10": 323.0, "optB88-vdW": 323.0, "RPBE": 323.0}, {"member": "CoSi₂(110)", "note": "Perhaps lower in rev-vdW-DF2, r²SCAN+rVV10, optB88-vdW and RPBE. As the precursor lands, a ligand already lets go of much of its hold on the metal, so its binding includes that, and its first barriers aren't those of the whole molecule. Whether a search finds such a form is partly chance, and can make similar precursors' binding differ by over 2 eV. The precursor's carbon has no sink in the model's main runs, so any that stays shuts the face, and limits the growth by assumption. A lack of deposition by the precursor alone, or a window's upper end, is therefore no sign that it's stable. In the other limit, if its carbon can also become graphite with no barrier, which may be too easy, the precursor alone first goes on depositing at 450 °C in rev-vdW-DF2. Only bare C atoms and chains become graphite, so any other fragments can jam the face, and delay that by over 100 K.", "rev-vdW-DF2": 323.0, "r²SCAN+rVV10": 323.0, "optB88-vdW": 323.0, "RPBE": 323.0}, {"member": "CoSi₂(111)", "note": "None up to 923 K in RPBE. Perhaps lower in rev-vdW-DF2, r²SCAN+rVV10 and optB88-vdW. Any metal from the precursor by itself grows at this compound face's rates, though it would soon cover the face, so such growth may be false. The precursor's carbon has no sink in the model's main runs, so any that stays shuts the face, and limits the growth by assumption. A lack of deposition by the precursor alone, or a window's upper end, is therefore no sign that it's stable. In the other limit, if its carbon can also become graphite with no barrier, which may be too easy, the precursor alone first goes on depositing at 375 °C in rev-vdW-DF2. Only bare C atoms and chains become graphite, so any other fragments can jam the face, and delay that by over 100 K.", "rev-vdW-DF2": 323.0, "r²SCAN+rVV10": 323.0, "optB88-vdW": 323.0}], "agreement": {"margin": 25.0, "all methods but RPBE": {"on_each_member's_sign": {"agree": 3, "disagree": 0}, "on_each_pair's_order": {"agree": 0, "disagree": 0, "too_close_to_tell": 3}}, "all methods": {"on_each_member's_sign": {"agree": 3, "disagree": 0}, "on_each_pair's_order": {"agree": 0, "disagree": 0, "too_close_to_tell": 3}}, "r²SCAN+rVV10 against rev-vdW-DF2": {"on_each_member's_sign": {"agree": 3, "disagree": 0}, "on_each_pair's_order": {"agree": 0, "disagree": 0, "too_close_to_tell": 3}, "mean_difference": 0.0, "mean_absolute_difference_as_percent_of_the_mean_size": 0.0, "mean_absolute_difference_in_changes_between_members_as_percent_of_their_mean_size": null}, "optB88-vdW against rev-vdW-DF2": {"on_each_member's_sign": {"agree": 3, "disagree": 0}, "on_each_pair's_order": {"agree": 0, "disagree": 0, "too_close_to_tell": 3}, "mean_difference": 0.0, "mean_absolute_difference_as_percent_of_the_mean_size": 0.0, "mean_absolute_difference_in_changes_between_members_as_percent_of_their_mean_size": null}, "RPBE against rev-vdW-DF2": {"on_each_member's_sign": {"agree": 2, "disagree": 0}, "on_each_pair's_order": {"agree": 0, "disagree": 0, "too_close_to_tell": 1}, "mean_difference": 0.0, "mean_absolute_difference_as_percent_of_the_mean_size": 0.0, "mean_absolute_difference_in_changes_between_members_as_percent_of_their_mean_size": null}}}, {"quantity": "the lowest temperature at which the precursor by itself goes on depositing if its carbon can also become graphite with no barrier, in K", "methods_and_checks": ["Our own mean-field simulations of thermal ALD on one face of the film, every 25 °C from 50 to 650 °C, with rate constants from plane-wave DFT: rev-vdW-DF2's structures and vibrations, and each functional's single points. Doses are 10 Pa of the precursor for 2 s and 100 Pa of each co-reactant for 10 s. optB88-vdW is close kin to rev-vdW-DF2, and RPBE has no dispersion, which can give a molecule a false barrier to landing. The model has only the film's own surface and buries free carbon only where a quantity says so, so it can miss the decomposition that ends a real window. It assumes that by-products never return, so that an uphill cycle can run, that a dose of Si or B limits itself, and that just one layer of a compound film can react in a cycle, and mixes freely. It also assumes that H and a co-reactant's own species don't crowd the precursor's, though in DFT's layers they do. Many windows rest on that, so a note gives rev-vdW-DF2's value with shared crowding where it differs. Each cycle has its own list of steps, whose choice can change a carbon-bearing precursor's growth hundreds of times, and decide whether there is any. A full layer can jam, since a step's products need their whole size in it, which can give a false lack of growth. Growth can be very sensitive to those sizes: making one residue 7% smaller cut one cycle's a hundredfold, and giving fragments that differ only in H their own sizes, in place of one, moved some onsets by over 200 K, in several functionals alike. Growth counts as the film's where it's near its composition, the precursor doesn't go on depositing with its residues, and no one foreign solid stays favoured, with over one atom a nm² of its foreign elements on the face, through all the doses (in unlimited growth, the precursor's) of the last cycle, or of most of the last ones where they swing. One usually is after some dose, so a real film may be impure. Growth doesn't count as self-limited where a longer dose of the precursor, or of a co-reactant with Al or Zn, was found to raise the deposit steeply, to several layers. All four functionals put every checked deposition from a halide, a carbonyl or RuO4 too far uphill, by about half of its enthalpy's mean size, so a lack of growth, or etching, may be false even where they agree. This model missed our pass mark against published processes (70% of each outcome right, and temperatures within 50 K, better than guessing their median and 75% in order). So did an earlier version, whose cases guided its changes. It ran at its own doses, on flat faces, and is fitted to no case, but wasn't built blind to any. Growth counted, self-limited or not, at any temperature that the paper tried, unless one foreign solid stayed favoured. The figures are rev-vdW-DF2's. Its new cases are too few for a pass. Of 6 processes that grew the metal, it grew it in 3, but all of those are just old cases with one more dose. In 6 that grew an oxide or a nitride, it grew no metal, but nothing else either. For 7 precursors, its temperatures of decomposition were a mean 219 K from the published ones (42% of the absolute temperature; +162 K with its sign), or 120 K (23%; +40 K) if their carbon can become graphite, against 85 K for guessing their median. Many of the published ones are only upper bounds, and one is disputed. On the old cases, which are no test of the changes, it grew the metal in 19 of the 24 that did (RPBE in 4, and rev-vdW-DF2 in 2 if every adsorbate crowds every other), and wrongly in 3 of the 11 that didn't. It was off by 78 K (16%; +58 K) in 18 lowest reported temperatures of growth, against 47 K for guessing, and by 267 K (50%; +255 K) in 8 of decomposition, or 126 K (24%; +37 K) with graphite, against 86 K. Temperatures outside 50 to 650 °C count as those ends, and without graphite 9 of the 15 precursors didn't decompose below 650 °C. Most of the processes that grew the metal burn the ligands of Ru, Rh or Ir, and none confirms the model's growth from a chloride, or of a silicide or an aluminide. The model also missed our pass mark on published processes for Co, Cu, Ni, Pt, W and four nitrides, with no silicide or aluminide among them. They were listed beforehand, but the model was then changed after runs on closely related cycles, and a few weren't calculated. In rev-vdW-DF2 it grew the metal in 13 of 15 that did (7 if every adsorbate crowds every other, and 4 in RPBE), though two of those were only a Cu precursor's own decomposition. The count stayed at 13 until more of nitrogen's steps were added, which made it 14, but that came after these results had been seen, so the gain is no test. It grew the metal in just 2 of 12 more that had been set aside as poorer tests. It grew a conducting nitride in 2 of 10 that did, and only from 450 °C. Of 28 that gave an oxide, another nitride or nothing, it wrongly grew the conductor in 11 (4 with that crowding), and nothing in 14. With O₂ or O₃ as the only co-reactant, all 12 processes of Co, Cu, Ni and W really gave oxides, but it gave the metal in 7. It was off by a mean 122 K (23% of the absolute temperature; +89 K with its sign) in 11 lowest reported temperatures of growth, most of all on the nitrides, against 79 K for guessing their median. In 11 temperatures of decomposition, many only bounds and none on Cu or Ni, it was off by 264 K (51%; +264 K), or 135 K (26%; +84 K) with graphite, against 66 K. Those figures count as 650 °C the 2 that didn't grow below that, and the 7 that didn't decompose (1 with graphite)."], "members": [{"member": "CoSi(100)", "note": "Any metal from the precursor by itself grows at this compound face's rates, though it would soon cover the face, so such growth may be false. The precursor's carbon has no sink in the model's main runs, so any that stays shuts the face, and limits the growth by assumption. A lack of deposition by the precursor alone, or a window's upper end, is therefore no sign that it's stable. In the other limit, if its carbon can also become graphite with no barrier, which may be too easy, the precursor alone first goes on depositing at 425 °C in rev-vdW-DF2. Only bare C atoms and chains become graphite, so any other fragments can jam the face, and delay that by over 100 K.", "rev-vdW-DF2": 698.0, "r²SCAN+rVV10": 723.0, "optB88-vdW": 673.0, "RPBE": 598.0}, {"member": "CoSi₂(110)", "note": "With shared crowding, 748 K. As the precursor lands, a ligand already lets go of much of its hold on the metal, so its binding includes that, and its first barriers aren't those of the whole molecule. Whether a search finds such a form is partly chance, and can make similar precursors' binding differ by over 2 eV. The precursor's carbon has no sink in the model's main runs, so any that stays shuts the face, and limits the growth by assumption. A lack of deposition by the precursor alone, or a window's upper end, is therefore no sign that it's stable. In the other limit, if its carbon can also become graphite with no barrier, which may be too easy, the precursor alone first goes on depositing at 450 °C in rev-vdW-DF2. Only bare C atoms and chains become graphite, so any other fragments can jam the face, and delay that by over 100 K.", "rev-vdW-DF2": 723.0, "r²SCAN+rVV10": 748.0, "optB88-vdW": 748.0, "RPBE": 898.0}, {"member": "CoSi₂(111)", "note": "No temperature can be given in RPBE. With shared crowding, 673 K. Any metal from the precursor by itself grows at this compound face's rates, though it would soon cover the face, so such growth may be false. The precursor's carbon has no sink in the model's main runs, so any that stays shuts the face, and limits the growth by assumption. A lack of deposition by the precursor alone, or a window's upper end, is therefore no sign that it's stable. In the other limit, if its carbon can also become graphite with no barrier, which may be too easy, the precursor alone first goes on depositing at 375 °C in rev-vdW-DF2. Only bare C atoms and chains become graphite, so any other fragments can jam the face, and delay that by over 100 K.", "rev-vdW-DF2": 648.0, "r²SCAN+rVV10": 623.0, "optB88-vdW": 623.0}], "agreement": {"margin": 25.0, "all methods but RPBE": {"on_each_member's_sign": {"agree": 3, "disagree": 0}, "on_each_pair's_order": {"agree": 2, "disagree": 0, "too_close_to_tell": 1}}, "all methods": {"on_each_member's_sign": {"agree": 3, "disagree": 0}, "on_each_pair's_order": {"agree": 2, "disagree": 0, "too_close_to_tell": 1}}, "r²SCAN+rVV10 against rev-vdW-DF2": {"on_each_member's_sign": {"agree": 3, "disagree": 0}, "on_each_pair's_order": {"agree": 2, "disagree": 0, "too_close_to_tell": 1}, "mean_difference": 8.33, "mean_absolute_difference_as_percent_of_the_mean_size": 3.6, "mean_absolute_difference_in_changes_between_members_as_percent_of_their_mean_size": 66.7}, "optB88-vdW against rev-vdW-DF2": {"on_each_member's_sign": {"agree": 3, "disagree": 0}, "on_each_pair's_order": {"agree": 2, "disagree": 0, "too_close_to_tell": 1}, "mean_difference": -8.33, "mean_absolute_difference_as_percent_of_the_mean_size": 3.6, "mean_absolute_difference_in_changes_between_members_as_percent_of_their_mean_size": 66.7}, "RPBE against rev-vdW-DF2": {"on_each_member's_sign": {"agree": 2, "disagree": 0}, "on_each_pair's_order": {"agree": 0, "disagree": 0, "too_close_to_tell": 1}, "mean_difference": 37.5, "mean_absolute_difference_as_percent_of_the_mean_size": 19.4, "mean_absolute_difference_in_changes_between_members_as_percent_of_their_mean_size": null}}}, {"quantity": "the width of the film's window of self-limited growth up to 400 °C, in K (25 for each temperature in it)", "methods_and_checks": ["Our own mean-field simulations of thermal ALD on one face of the film, every 25 °C from 50 to 650 °C, with rate constants from plane-wave DFT: rev-vdW-DF2's structures and vibrations, and each functional's single points. Doses are 10 Pa of the precursor for 2 s and 100 Pa of each co-reactant for 10 s. optB88-vdW is close kin to rev-vdW-DF2, and RPBE has no dispersion, which can give a molecule a false barrier to landing. The model has only the film's own surface and buries free carbon only where a quantity says so, so it can miss the decomposition that ends a real window. It assumes that by-products never return, so that an uphill cycle can run, that a dose of Si or B limits itself, and that just one layer of a compound film can react in a cycle, and mixes freely. It also assumes that H and a co-reactant's own species don't crowd the precursor's, though in DFT's layers they do. Many windows rest on that, so a note gives rev-vdW-DF2's value with shared crowding where it differs. Each cycle has its own list of steps, whose choice can change a carbon-bearing precursor's growth hundreds of times, and decide whether there is any. A full layer can jam, since a step's products need their whole size in it, which can give a false lack of growth. Growth can be very sensitive to those sizes: making one residue 7% smaller cut one cycle's a hundredfold, and giving fragments that differ only in H their own sizes, in place of one, moved some onsets by over 200 K, in several functionals alike. Growth counts as the film's where it's near its composition, the precursor doesn't go on depositing with its residues, and no one foreign solid stays favoured, with over one atom a nm² of its foreign elements on the face, through all the doses (in unlimited growth, the precursor's) of the last cycle, or of most of the last ones where they swing. One usually is after some dose, so a real film may be impure. Growth doesn't count as self-limited where a longer dose of the precursor, or of a co-reactant with Al or Zn, was found to raise the deposit steeply, to several layers. All four functionals put every checked deposition from a halide, a carbonyl or RuO4 too far uphill, by about half of its enthalpy's mean size, so a lack of growth, or etching, may be false even where they agree. This model missed our pass mark against published processes (70% of each outcome right, and temperatures within 50 K, better than guessing their median and 75% in order). So did an earlier version, whose cases guided its changes. It ran at its own doses, on flat faces, and is fitted to no case, but wasn't built blind to any. Growth counted, self-limited or not, at any temperature that the paper tried, unless one foreign solid stayed favoured. The figures are rev-vdW-DF2's. Its new cases are too few for a pass. Of 6 processes that grew the metal, it grew it in 3, but all of those are just old cases with one more dose. In 6 that grew an oxide or a nitride, it grew no metal, but nothing else either. For 7 precursors, its temperatures of decomposition were a mean 219 K from the published ones (42% of the absolute temperature; +162 K with its sign), or 120 K (23%; +40 K) if their carbon can become graphite, against 85 K for guessing their median. Many of the published ones are only upper bounds, and one is disputed. On the old cases, which are no test of the changes, it grew the metal in 19 of the 24 that did (RPBE in 4, and rev-vdW-DF2 in 2 if every adsorbate crowds every other), and wrongly in 3 of the 11 that didn't. It was off by 78 K (16%; +58 K) in 18 lowest reported temperatures of growth, against 47 K for guessing, and by 267 K (50%; +255 K) in 8 of decomposition, or 126 K (24%; +37 K) with graphite, against 86 K. Temperatures outside 50 to 650 °C count as those ends, and without graphite 9 of the 15 precursors didn't decompose below 650 °C. Most of the processes that grew the metal burn the ligands of Ru, Rh or Ir, and none confirms the model's growth from a chloride, or of a silicide or an aluminide. The model also missed our pass mark on published processes for Co, Cu, Ni, Pt, W and four nitrides, with no silicide or aluminide among them. They were listed beforehand, but the model was then changed after runs on closely related cycles, and a few weren't calculated. In rev-vdW-DF2 it grew the metal in 13 of 15 that did (7 if every adsorbate crowds every other, and 4 in RPBE), though two of those were only a Cu precursor's own decomposition. The count stayed at 13 until more of nitrogen's steps were added, which made it 14, but that came after these results had been seen, so the gain is no test. It grew the metal in just 2 of 12 more that had been set aside as poorer tests. It grew a conducting nitride in 2 of 10 that did, and only from 450 °C. Of 28 that gave an oxide, another nitride or nothing, it wrongly grew the conductor in 11 (4 with that crowding), and nothing in 14. With O₂ or O₃ as the only co-reactant, all 12 processes of Co, Cu, Ni and W really gave oxides, but it gave the metal in 7. It was off by a mean 122 K (23% of the absolute temperature; +89 K with its sign) in 11 lowest reported temperatures of growth, most of all on the nitrides, against 79 K for guessing their median. In 11 temperatures of decomposition, many only bounds and none on Cu or Ni, it was off by 264 K (51%; +264 K), or 135 K (26%; +84 K) with graphite, against 66 K. Those figures count as 650 °C the 2 that didn't grow below that, and the 7 that didn't decompose (1 with graphite)."], "members": [{"member": "CoSi(100)", "note": "Any metal from the precursor by itself grows at this compound face's rates, though it would soon cover the face, so such growth may be false. The precursor's carbon has no sink in the model's main runs, so any that stays shuts the face, and limits the growth by assumption. A lack of deposition by the precursor alone, or a window's upper end, is therefore no sign that it's stable. In the other limit, if its carbon can also become graphite with no barrier, which may be too easy, the precursor alone first goes on depositing at 425 °C in rev-vdW-DF2. Only bare C atoms and chains become graphite, so any other fragments can jam the face, and delay that by over 100 K.", "rev-vdW-DF2": 0.0, "r²SCAN+rVV10": 0.0, "optB88-vdW": 0.0, "RPBE": 0.0}, {"member": "CoSi₂(110)", "note": "As the precursor lands, a ligand already lets go of much of its hold on the metal, so its binding includes that, and its first barriers aren't those of the whole molecule. Whether a search finds such a form is partly chance, and can make similar precursors' binding differ by over 2 eV. The precursor's carbon has no sink in the model's main runs, so any that stays shuts the face, and limits the growth by assumption. A lack of deposition by the precursor alone, or a window's upper end, is therefore no sign that it's stable. In the other limit, if its carbon can also become graphite with no barrier, which may be too easy, the precursor alone first goes on depositing at 450 °C in rev-vdW-DF2. Only bare C atoms and chains become graphite, so any other fragments can jam the face, and delay that by over 100 K. At 325 °C in rev-vdW-DF2; 300 to 350 °C in optB88-vdW the cycles don't settle, but swing, and their mean is given. Such swings need the model's uniform layer, and may not be real.", "rev-vdW-DF2": 0.0, "r²SCAN+rVV10": 0.0, "optB88-vdW": 0.0, "RPBE": 25.0}, {"member": "CoSi₂(111)", "note": "With shared crowding, 0 K. The precursor's own deposition leaves 100 K of rev-vdW-DF2's window if its carbon can also become graphite with no barrier. At 350 °C rev-vdW-DF2 favours solid C after CoCp(CO)2, by 0.94 eV an atom; and SiC after SiH4, by 0.89 eV an atom. The model keeps such atoms on top, for another dose to remove, so a real film may be less pure, or that solid. Any metal from the precursor by itself grows at this compound face's rates, though it would soon cover the face, so such growth may be false. The precursor's carbon has no sink in the model's main runs, so any that stays shuts the face, and limits the growth by assumption. A lack of deposition by the precursor alone, or a window's upper end, is therefore no sign that it's stable. In the other limit, if its carbon can also become graphite with no barrier, which may be too easy, the precursor alone first goes on depositing at 375 °C in rev-vdW-DF2. Only bare C atoms and chains become graphite, so any other fragments can jam the face, and delay that by over 100 K.", "rev-vdW-DF2": 125.0, "r²SCAN+rVV10": 125.0, "optB88-vdW": 100.0, "RPBE": 0.0}], "agreement": {"margin": 25.0, "all methods but RPBE": {"on_each_member's_sign": {"agree": 1, "disagree": 0, "too_close_to_tell": 2}, "on_each_pair's_order": {"agree": 2, "disagree": 0, "too_close_to_tell": 1}}, "all methods": {"on_each_member's_sign": {"agree": 0, "disagree": 0, "too_close_to_tell": 3}, "on_each_pair's_order": {"agree": 0, "disagree": 0, "too_close_to_tell": 3}}, "r²SCAN+rVV10 against rev-vdW-DF2": {"on_each_member's_sign": {"agree": 1, "disagree": 0, "too_close_to_tell": 2}, "on_each_pair's_order": {"agree": 2, "disagree": 0, "too_close_to_tell": 1}, "mean_difference": 0.0, "mean_absolute_difference_as_percent_of_the_mean_size": 0.0, "mean_absolute_difference_in_changes_between_members_as_percent_of_their_mean_size": 0.0}, "optB88-vdW against rev-vdW-DF2": {"on_each_member's_sign": {"agree": 1, "disagree": 0, "too_close_to_tell": 2}, "on_each_pair's_order": {"agree": 2, "disagree": 0, "too_close_to_tell": 1}, "mean_difference": -8.33, "mean_absolute_difference_as_percent_of_the_mean_size": 20.0, "mean_absolute_difference_in_changes_between_members_as_percent_of_their_mean_size": 20.0}, "RPBE against rev-vdW-DF2": {"on_each_member's_sign": {"agree": 0, "disagree": 0, "too_close_to_tell": 3}, "on_each_pair's_order": {"agree": 0, "disagree": 0, "too_close_to_tell": 3}, "mean_difference": -33.3, "mean_absolute_difference_as_percent_of_the_mean_size": 120.0, "mean_absolute_difference_in_changes_between_members_as_percent_of_their_mean_size": 120.0}}}]}